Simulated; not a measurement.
{"reaction": "Mo(CO)5 + Cl2 → MoCl2(CO)5", "what": "Oxidative addition in the gas: the metal inserts into the Cl–Cl bond of Cl2.", "about": "One reaction of two uncharged molecules in the gas. The first is a precursor for atomic layer or chemical vapour deposition, a fragment of one or the product of its earlier exchanges, and the other a co-reactant, etchant, by-product or radical that it may meet. Such reactions run where doses overlap, and are only analogues of those on a surface. The reaction was listed by rule, so the same pair may react faster in another way, and its molecules may never have been made. Each is taken as a monomer, though some, such as BH3 and many of Al's, dimerise. Formulas show which atoms are joined, and no multiple bonds.", "method": {"program": "PySCF 2.15.1, in Gaussian basis sets with density fitting. Elements beyond Kr have scalar-relativistic core potentials, and lighter ones no relativity.", "search": "The learned potential OrbMol-v2 searched each molecule's shapes, conformers and spins. It sought the path from random guesses with the bonds half made, and by drawing the free molecules together, and followed each saddle down on both sides. Isomers of one complex are taken to interconvert freely.", "structures": "The lowest few forms of each molecule and the lowest path's saddles were relaxed in ωB97X-D3(BJ), in def2-TZVP with def2-SVP on C and H. So were that path's intermediates, and the reactants' complex and the deepest one where the potential binds them by over 34 kJ/mol, in one whole spin. That functional also gave the harmonic vibrations (by finite differences), the dipoles, the Mayer bond orders and the Hirshfeld charges, whose free atoms are spherical, spin-restricted Hartree–Fock ones. A structure that is marked as repeated is ωB97X-V's instead, as are its vibrations.", "energies": "Single points on those structures in def2-TZVPD, with no counterpoise correction. ωB97M-V is the main method, and each molecule has the spin that is lowest in it. Open shells are unrestricted, and so is a singlet saddle, pair's complex or molecule with a partly filled d shell, where ωB97X-D3(BJ) finds that lower. Those states were tested for stability only in that functional, from which the others start. The d⁰ molecules of Cr, Ru and Os were tested too, unless a doubt says otherwise, but are taken as open shells only where all four functionals prefer that by 8 kJ/mol or more, since exact exchange favours it. Other singlet molecules are restricted and untested. r²SCAN has no exact exchange, and usually puts barriers too low. Spin–orbit coupling is left out, but for the levels of free O, OH and halogen atoms, which are from separate first-order PBE0 runs in our DFT code.", "CCSD(T)": "On restricted Hartree–Fock orbitals with a frozen core, in def2-TZVPP, plus MP2's change on going to def2-QZVPP. It isn't extrapolated to a complete basis. Transition metals' outer s and p shells, and the d shells of Ga to Br and In to I, are correlated in these valence bases with no counterpoise correction, which overbinds their saddles and complexes (by up to 26 kJ/mol, or 39%, in a few tests in MP2).", "thermal_terms": "Ideal gases at 1 bar, of rigid rotors with unscaled harmonic vibrations, each in one conformer. The entropy of modes under about 100 cm⁻¹ is damped by Grimme's formula. All the methods share these terms."}, "known_errors": ["Against measurements on small molecules, ωB97M-V missed three of our five marks. Its reaction enthalpies are off by 7 kJ/mol on average (8%) in 27 cases with no transition metal, which passed, and by 20 (24%) in 14 with one, which missed. Its 16 rates of abstraction are off threefold on average, which passed. Its 12 other rates are off twentyfold, and their changes between like cases by 106%, which missed. The worst are its only two of transition metals: Ti(NMe2)4 with NH3 is ten million times too slow, for no known reason, and Fe(CO)4 with H2, which changes spin, 20,000 times too fast. Its 20 activation energies are off by 7 kJ/mol (42%), which missed. In that order CCSD(T), which lacks that Ti case, is off by 6%, 16%, elevenfold, eightfold and 21%. Four more cases have no calculated rate. Nearly all the rates are of silanes and germanes, and none is of Mo, W, Ru, Rh or Ir, nor of an exchange between centres, a silylation, an addition to an oxo or a transfer of O.", "In 47 random cases with a rate, most of them small, a separate search from other random starts gave one over ten times higher in 1 (2%), by 300,000 times, and over ten times lower in 2.", "DFT refines only the potential's lowest saddle for a stage, unless that fails. "], "molecules": {"Mo(CO)5": {"spin": "singlet", "charges_e": ["Mo +0.27"], "dipole_D": 2.78, "symmetry_number": 4}, "Cl2": {"spin": "singlet", "reacting_bonds": ["Cl–Cl 1.98 Å, order 1.10"], "charges_e": ["Cl -0.00"], "dipole_D": 0.0, "symmetry_number": 2}, "MoCl2(CO)5": {"spin": "singlet", "reacting_bonds": ["Mo–Cl 2.45 Å, order 0.94"], "charges_e": ["Mo +0.33"], "dipole_D": 5.1, "symmetry_number": 1}}, "the_parted_bond_in_the_product": "Cl–Cl 3.33 Å, order 0.00", "reaction_enthalpy_at_298_K_kJ_mol": {"ωB97M-V": -262.6, "PW6B95-D3(BJ)": -235.5, "PBE0-D3(BJ)": -233.6, "r²SCAN-D4": -243.3, "CCSD(T)": -256.3, "range": "29.0 kJ/mol, 12% of their mean size", "signs": "agree"}, "of_which_zero_point_kJ_mol": 3.8, "reaction_entropy_at_298_K_J_mol_K": -141.7, "ωB97M-V_reaction_free_energy_at_1_bar_kJ_mol": {"100 °C": -209.6, "200 °C": -195.4, "300 °C": -181.4, "400 °C": -167.6}, "paths": [{"whole_spin": "singlet", "tries": 192, "path": "The lowest found, which DFT didn't confirm whole, so it has no rate. A lower one may exist.", "stages": [{"repeated": "So it was repeated in ωB97X-V, which gave any structure and vibrations here.", "no_saddle_in_DFT": "The potential has one between the reactants' complex and the product. DFT converged one from it, but its descents didn't reach those minima.", "electronic_energy_of_the_potentials_saddle_over_the_free_reactants_kJ_mol": {"ωB97M-V": -55.3, "PW6B95-D3(BJ)": -43.0, "PBE0-D3(BJ)": -38.5, "r²SCAN-D4": -48.6, "range": "16.8 kJ/mol, 36% of their mean size", "signs": "agree"}}], "lowest_complexes_found": [{"what": "the reactants' complex", "enthalpy_over_the_free_reactants_at_298_K_kJ_mol": {"ωB97M-V": -65.4, "PW6B95-D3(BJ)": -70.5, "PBE0-D3(BJ)": -74.1, "r²SCAN-D4": -82.3, "range": "16.9 kJ/mol, 23% of their mean size", "signs": "agree"}, "entropy_at_298_K_J_mol_K": -132.2, "parting": ["Cl–Cl 2.02 Å, order 0.99"], "forming": ["Mo–Cl 2.50 Å, order 0.48", "Mo–Cl 3.75 Å, order 0.08"], "charge_on_the_first_reactants_atoms_e": -0.11}]}], "run_times": ["search over shapes, conformers and spins, with the learned potential OrbMol-v2, 3 runs (2 to 13 atoms): 12 to 72 s each on 4 vCPUs (AMD EPYC).", "ωB97X-D3(BJ) relaxations and vibrations, and single points in four functionals, in PySCF (11 atoms): 1,636 s on 8 vCPUs (AMD EPYC).", "ωB97X-D3(BJ) relaxations and vibrations, and single points in four functionals, in PySCF (2 atoms): 15 s on 4 vCPUs (Intel Xeon).", "ωB97X-D3(BJ) relaxations and vibrations, and single points in four functionals, in PySCF (13 atoms): 2,490 s on 16 vCPUs (Intel Xeon).", "search for a reaction's path, with the learned potential OrbMol-v2, 2 runs (13 atoms): 265 to 403 s each on 16 vCPUs (AMD EPYC).", "ωB97X-D3(BJ) saddle search and vibrations, and single points in four functionals, in PySCF (13 atoms): 23,327 s on 16 vCPUs (AMD EPYC).", "ωB97X-V saddle search and vibrations, and single points in four functionals, in PySCF (13 atoms): 35,949 s on 32 vCPUs (AMD EPYC).", "ωB97X-D3(BJ) relaxation of a complex, its vibrations, and single points in four functionals, in PySCF (13 atoms): 1,939 s on 16 vCPUs (AMD EPYC).", "CCSD(T) in a triple-zeta basis, and MP2 in that and a quadruple-zeta one, in PySCF, 2 runs (11 to 13 atoms): 2,305 to 7,453 s each on 32 vCPUs (AMD EPYC, Intel Xeon).", "CCSD(T) in a triple-zeta basis, and MP2 in that and a quadruple-zeta one, in PySCF (2 atoms): 20 s on 4 vCPUs (AMD EPYC)."]}